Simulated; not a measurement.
{"subject": "Segregation of Re to the Σ9 (114)[1-10] symmetric tilt boundary of Mo (bcc)", "series": ["Guests at the Σ9 (114)[1-10] symmetric tilt boundary of Mo (bcc), in which the guest changes", "Re at the grain boundaries of Mo (bcc), in which the boundary changes", "Re at the Σ9 (114)[1-10] symmetric tilt boundary of bcc metals, in which the host changes"], "method": "Plane-wave PAW r²SCAN, at a cutoff of 450 eV, with no spin–orbit coupling, zero-point energy or entropy. The periodic cell has 144 sites and one guest for every 0.84 nm² of the boundary, 8.9 Å from its images. Its size is fixed, and its second boundary, whose atoms are held, is 13.6 Å away. The learned potential PET-MAD proposed forms at the boundary from 25 starts. r²SCAN relaxed 7 of those forms, mostly the likeliest to be lowest. The perfect crystal, in a cell of 128 sites, was searched likewise. The starts had the guest both on sites and in holes, and an atom that it replaces goes to the perfect crystal. A guest beside a vacancy wasn't tried, and a large one may lie lower there. Relaxations ran to 0.015 eV/Å, looser than the program's default, on 5 k-points with a Gaussian smearing of 0.25 eV. Each energy is a single point on 24 k-points, at a smearing of 0.15 eV, with a search for lower electronic states, extrapolated to no smearing. In those the program solves a few k-points and interpolates to the rest, which isn't its default, and the search's trials take a coarser mesh. The other cells' meshes are about as dense. The other methods are such single points on r²SCAN's lowest structures, scaled to their own volume of Mo: PBEsol (330 eV, lengths × 0.9932) and RPBE (330 eV, lengths × 1.008). Neighbours are an element's atoms up to 1.25 times as far as its nearest. A segregation energy is a form's energy less that of the guest's lowest form in the perfect crystal, so a negative one means that the boundary binds it. Whether the guest would dissolve or precipitate isn't tested.", "known_errors": "In our tests on 14 cases in metals, twice the area moved the lowest segregation energy by 0.04 eV on average (6% of the mean size, and at most 0.20 eV), and the change in the work of separation by 0.05 eV on average (5% of the mean size, and at most 0.39 eV). Harder searches on other potentials found a form over 0.05 eV lower, in the bulk or at the boundary, in none of 40 random cases, and on the faces in 1 of 40.", "lab_check": "This sort missed its lab check, of segregation energies in metals. Differences between guests' enthalpies in one metal were off by 0.43 eV, or 139% of their measured size. The median of three of our higher-energy boundaries stood for a polycrystal. Ours is the lowest site's energy at 0 K, while a measurement is made hot, and averages over many sites.", "clean_boundary": {"method": "r²SCAN", "crystal": "bcc", "sigma": 9, "disorientation_deg": 38.94, "energy_J_m2": 2.092, "excess_volume_A": 0.28, "work_of_separation_J_m2": 4.62, "roomiest_hole_radius_A": 2.16, "roomiest_hole_radius_in_the_bulk_A": 1.76, "repeat_in_coincidence_cells": 1, "found_by": "A search of 4,079 trials on interatomic potentials, ranked by the learned PET-MAD, varied the grains' slide, the boundary's number of atoms and its repeat, at the crystal's composition. r²SCAN relaxed the lowest candidates, and this is the lowest of those that ended soundly, or the simplest that ties with it."}, "in_the_perfect_crystal": [{"form": "in place of Mo", "r²SCAN": {"site_without_the_guest": {"neighbours": "14 Mo at a mean 2.91 Å", "Voronoi_volume_A3": 15.6}, "guest_to_neighbours_A": {"Mo": [2.72, 2.72, 2.72, 2.73, 2.73, 2.73, 2.73, 2.73, 3.14, 3.14, 3.14, 3.14, 3.14, 3.14]}, "guest_Voronoi_volume_A3": 15.6, "largest_move_of_the_host_A": 0.01, "guest_Bader_charge_e": -0.83}}], "at_the_boundary": [{"form": "in place of Mo, on the plane (the tightest site)", "such_places_per_nm2": 4.75, "r²SCAN": {"site_without_the_guest": {"neighbours": "11 Mo at a mean 2.78 Å", "Voronoi_volume_A3": 15.1}, "guest_to_neighbours_A": {"Mo": [2.54, 2.59, 2.61, 2.66, 2.66, 2.66, 2.67, 2.95, 2.95, 3.04, 3.05]}, "guest_Voronoi_volume_A3": 14.8, "largest_move_of_the_host_A": 0.04, "guest_Bader_charge_e": -0.96, "segregation_energy_eV": -0.56}}, {"form": "in place of Mo, 1.3 Å from the plane", "such_places_per_nm2": 4.75, "r²SCAN": {"site_without_the_guest": {"neighbours": "11 Mo at a mean 2.84 Å", "Voronoi_volume_A3": 16.3}, "guest_to_neighbours_A": {"Mo": [2.61, 2.62, 2.67, 2.67, 2.67, 2.67, 2.72, 3.06, 3.13, 3.17, 3.17]}, "guest_Voronoi_volume_A3": 16.1, "largest_move_of_the_host_A": 0.04, "guest_Bader_charge_e": -0.82, "segregation_energy_eV": -0.29}}, {"form": "in place of Mo, 1.5 Å from the plane", "such_places_per_nm2": 4.75, "r²SCAN": {"site_without_the_guest": {"neighbours": "13 Mo at a mean 2.89 Å", "Voronoi_volume_A3": 15.7}, "guest_to_neighbours_A": {"Mo": [2.62, 2.62, 2.67, 2.67, 2.67, 2.68, 2.71, 2.94, 3.05, 3.16, 3.16]}, "guest_Voronoi_volume_A3": 15.6, "largest_move_of_the_host_A": 0.15, "guest_Bader_charge_e": -0.82, "segregation_energy_eV": -0.26}}, {"form": "in place of Mo, 1.9 Å from the plane", "such_places_per_nm2": 4.75, "r²SCAN": {"site_without_the_guest": {"neighbours": "9 Mo at a mean 2.82 Å", "Voronoi_volume_A3": 16.7}, "guest_to_neighbours_A": {"Mo": [2.55, 2.62, 2.65, 2.67, 2.67, 2.78, 3.08, 3.08, 3.09, 3.17, 3.18]}, "guest_Voronoi_volume_A3": 16.5, "largest_move_of_the_host_A": 0.05, "guest_Bader_charge_e": -0.75, "segregation_energy_eV": -0.16}}, {"form": "in place of Mo, 3.4 Å from the plane", "such_places_per_nm2": 4.75, "r²SCAN": {"site_without_the_guest": {"neighbours": "13 Mo at a mean 2.88 Å", "Voronoi_volume_A3": 15.8}, "guest_to_neighbours_A": {"Mo": [2.62, 2.68, 2.69, 2.69, 2.74, 2.74, 2.75, 2.77, 3.13, 3.13, 3.13, 3.15, 3.15]}, "guest_Voronoi_volume_A3": 15.6, "largest_move_of_the_host_A": 0.08, "guest_Bader_charge_e": -0.82, "segregation_energy_eV": -0.15}}, {"form": "in place of Mo, 2.1 Å from the plane", "such_places_per_nm2": 4.75, "r²SCAN": {"site_without_the_guest": {"neighbours": "13 Mo at a mean 2.90 Å", "Voronoi_volume_A3": 16.2}, "guest_to_neighbours_A": {"Mo": [2.6, 2.62, 2.7, 2.71, 2.71, 2.79, 2.87, 2.87, 3.1, 3.1, 3.12, 3.16, 3.16]}, "guest_Voronoi_volume_A3": 15.9, "largest_move_of_the_host_A": 0.06, "guest_Bader_charge_e": -0.8, "segregation_energy_eV": -0.13}}, {"form": "in place of Mo, 0.3 Å from the plane (the roomiest site)", "such_places_per_nm2": 4.75, "r²SCAN": {"site_without_the_guest": {"neighbours": "12 Mo at a mean 3.05 Å", "Voronoi_volume_A3": 19.3}, "guest_to_neighbours_A": {"Mo": [2.64, 2.77, 2.77, 2.77, 2.86, 3.05, 3.06, 3.18, 3.24, 3.24, 3.24]}, "guest_Voronoi_volume_A3": 19.0, "largest_move_of_the_host_A": 0.05, "guest_Bader_charge_e": -0.53, "segregation_energy_eV": 0.28}}], "lowest_form": {"segregation_energy_eV": {"r²SCAN": -0.56, "PBEsol": -0.53, "RPBE": -0.53}, "agreement": "The methods agree on the sign. In r²SCAN, PBEsol and RPBE the boundary binds the guest. They span 0.03 eV, or 5% of the largest."}, "cohesion": {"method": "The cell is parted at the weakest cut that was found for the clean boundary (others may be as weak) by 13 Å of vacuum, with a dipole correction, and relaxed. The change in the work of separation is the guest's energy on the faces less that in its lowest form at the boundary (Rice and Wang's measure), so a positive one strengthens it and a negative one embrittles it. This is ideal brittle parting, with no plasticity, and it matters only as far as the guest gathers there. r²SCAN relaxed 4 of the potential's forms on the faces.", "lab_check": "This sort passed its lab check, of the sign of a guest's effect on cohesion in metals. Most of those measurements are loose, and the size of the change is unchecked.", "with_the_guest_in_its_lowest_form_on_or_just_under_either_face": {"form": "in place of Mo, 1.9 Å beneath the outermost plane of a face", "r²SCAN": {"site_without_the_guest": {"neighbours": "13 Mo at a mean 2.88 Å", "Voronoi_volume_A3": 15.8}, "guest_to_neighbours_A": {"Mo": [2.52, 2.64, 2.64, 2.71, 2.77, 2.77, 2.77, 2.79, 3.13, 3.13, 3.14, 3.14]}, "guest_Voronoi_volume_A3": 15.6, "largest_move_of_the_host_A": 0.06, "guest_Bader_charge_e": -0.7, "change_in_work_function_eV": 0.01, "segregation_energy_eV": -0.12}, "change_in_work_of_separation_eV_per_guest": {"r²SCAN": 0.44, "PBEsol": 0.42, "RPBE": 0.42}, "at_this_coverage": {"r²SCAN": {"J_m2": 0.08, "percent_of_the_clean_work": 1.8}}, "agreement": "The methods agree on the sign. In r²SCAN, PBEsol and RPBE it raises the work of separation of the boundary. They span 0.02 eV, or 5% of the largest."}, "with_the_guest_left_where_that_cut_finds_it": {"form": "in place of Mo, in the outermost plane of a face", "r²SCAN": {"site_without_the_guest": {"neighbours": "5 Mo at a mean 2.65 Å"}, "guest_to_neighbours_A": {"Mo": [2.51, 2.53, 2.56, 2.56, 2.89]}, "largest_move_of_the_host_A": 0.04, "guest_Bader_charge_e": -0.78, "change_in_work_function_eV": 0.12, "segregation_energy_eV": 0.16}, "change_in_work_of_separation_eV_per_guest": {"r²SCAN": 0.72, "PBEsol": 0.66, "RPBE": 0.64}, "at_this_coverage": {"r²SCAN": {"J_m2": 0.14, "percent_of_the_clean_work": 3.0}}, "agreement": "The methods agree on the sign. In r²SCAN, PBEsol and RPBE it raises the work of this parting, which isn't the easiest. They span 0.08 eV, or 11% of the largest."}}, "structure": {"about": "The lowest form at the boundary, relaxed in r²SCAN, in Å, from the guest outwards. The boundary is normal to z.", "cell": [[8.912, 0.0, 0.0], [0.0, 9.452, 0.0], [0.0, 0.0, 27.294]], "atoms": "Re 0.00 0.00 0.00; Mo 0.00 -1.57 -2.00; Mo 0.00 -1.65 1.99; Mo -0.01 2.61 0.18; Mo 2.22 0.51 1.37; Mo 2.22 0.61 -1.34; Mo -2.22 0.61 -1.34; Mo -2.23 0.51 1.37; Mo 0.00 1.13 -2.72; Mo 0.00 1.03 2.77; Mo 2.20 -2.10 0.18; Mo -2.21 -2.10 0.18; Mo 2.22 -1.00 -3.44; Mo -2.23 -1.00 -3.44; Mo 2.22 -1.10 3.47; Mo -2.23 -1.10 3.47; Mo 2.22 3.07 2.00; Mo -2.23 3.07 2.00; Mo 0.00 -4.13 -1.35; Mo 2.23 3.15 -2.02; Mo -2.23 3.15 -2.02; Mo 0.00 -4.21 1.38; Mo 4.46 -0.01 0.00; Mo 0.00 -0.46 -4.94; Mo 0.00 -0.57 4.96; Mo 0.00 3.63 3.47; Mo 2.22 -3.60 -2.73; Mo -2.22 -3.60 -2.73; Mo 2.23 1.56 4.26; Mo -2.23 1.56 4.26; Mo 2.23 1.66 -4.23; Mo -2.23 1.66 -4.23; Mo 0.00 3.72 -3.44; Mo 2.22 -3.69 2.77; Mo -2.23 -3.69 2.77; Mo 4.45 -1.57 -2.02; Mo 4.45 -1.66 2.00; Mo 4.45 2.62 0.20; Mo 2.23 4.71 0.00; Mo -2.22 4.71 0.00; Mo 0.00 -3.07 -4.24; Mo 0.00 -3.17 4.27; Mo 4.45 1.03 2.78; Mo 4.46 1.13 -2.74; Mo 0.00 2.06 5.72; Mo 0.00 2.17 -5.70; Mo 4.46 -4.12 -1.35; Mo 4.45 -4.22 1.37; Mo 2.23 -2.56 -5.70; Mo -2.23 -2.56 -5.70; Mo 4.45 -0.46 -4.95; Mo 4.45 -0.57 4.96; Mo 2.22 -2.67 5.73; Mo -2.23 -2.67 5.73; Mo 4.45 3.63 3.47; Mo 4.45 3.73 -3.44; Mo 2.22 0.05 -6.41; Mo -2.23 0.05 -6.41; Mo 2.22 -0.05 6.44; Mo -2.23 -0.05 6.44; Mo 2.23 4.16 4.96; Mo -2.23 4.16 4.96; Mo 4.45 -3.06 -4.23; Mo 2.23 4.27 -4.95; Mo -2.23 4.27 -4.95; Mo 4.45 -3.17 4.26; Mo 0.00 -2.03 -7.20; Mo 4.45 2.06 5.73; Mo 0.00 -2.13 7.24; Mo 4.45 2.17 -5.70; Mo 0.00 -4.67 -6.41; Mo 0.00 0.59 -7.91; Mo 0.00 0.48 7.94; Mo 0.00 4.68 6.44; Mo 2.22 2.59 7.23; Mo -2.23 2.59 7.23; Mo 2.23 2.70 -7.20; Mo -2.23 2.70 -7.20; Mo 4.45 -2.03 -7.20; Mo 4.45 -2.13 7.24; Mo 2.23 -1.51 -8.68; Mo -2.23 -1.51 -8.68; Mo 4.45 -4.67 -6.41; Mo 4.45 0.59 -7.91; Mo 4.45 0.48 7.94; Mo 4.45 4.68 6.44; Mo 2.22 -1.62 8.70; Mo -2.23 -1.62 8.70; Mo 2.23 -4.14 -7.92; Mo -2.23 -4.14 -7.92; Mo 0.00 3.10 8.70; Mo 0.00 3.22 -8.68; Mo 2.22 -4.25 7.94; Mo -2.23 -4.25 7.94; Mo 2.22 1.09 -9.38; Mo -2.23 1.09 -9.38; Mo 2.22 0.98 9.41; Mo -2.23 0.98 9.41; Mo 0.00 -3.63 -9.38; Mo -0.01 -3.74 9.41; Mo 0.00 -0.98 -10.17; Mo 4.45 3.11 8.70; Mo -0.01 -1.08 10.20; Mo 4.45 3.22 -8.68; Mo 0.00 1.62 -10.87; Mo 4.45 -3.63 -9.38; Mo -0.01 1.52 10.91; Mo 2.22 3.64 10.20; Mo -2.23 3.64 10.20; Mo 4.45 -3.74 9.41; Mo 2.22 3.75 -10.17; Mo -2.23 3.75 -10.17; Mo 4.45 -0.98 -10.17; Mo 4.45 -1.08 10.20; Mo 2.22 -3.10 -10.87; Mo -2.23 -3.10 -10.87; Mo 2.22 -3.21 10.91; Mo -2.23 -3.21 10.91; Mo 2.22 -0.51 11.62; Mo -2.23 -0.51 11.62; Mo 4.45 1.62 -10.87; Mo 2.22 -0.41 -11.64; Mo -2.23 -0.41 -11.64; Mo 4.45 1.52 10.91; Mo -0.01 4.22 11.62; Mo -0.01 4.31 -11.64; Mo -0.01 -2.57 -12.27; Mo -0.01 -2.69 12.30; Mo 2.22 2.15 -12.27; Mo -2.24 2.15 -12.27; Mo 2.22 2.04 12.30; Mo -2.24 2.04 12.30; Mo 4.45 4.22 11.62; Mo 4.45 4.31 -11.64; Mo 4.45 -2.57 -12.27; Mo 4.45 -2.69 12.30; Mo -0.01 0.03 -13.43; Mo -0.01 2.66 13.64; Mo 2.22 -2.07 13.64; Mo -2.23 -2.07 13.64; Mo 4.45 0.03 -13.43; Mo 2.22 -4.69 -13.43; Mo -2.23 -4.69 -13.43; Mo 4.45 2.66 13.64"}, "run_times": ["relaxations with the learned potential PET-MAD, which propose the guest's sites, 3 runs (128 to 144 atoms): 66 to 95 s each on 16 vCPUs (AMD EPYC, Intel Xeon).", "r²SCAN relaxation, 13 runs (128 to 144 atoms): 177 to 672 s each on 8 vCPUs (AMD EPYC).", "r²SCAN single point, with a search for lower electronic states, in the DFT code (128 atoms): 340 s on 16 vCPUs (AMD EPYC).", "r²SCAN single point, with a search for lower electronic states, in the DFT code, 8 runs (128 to 144 atoms): 40 to 67 s each on one H200.", "PBEsol stresses of the perfect crystal, for its lattice, in the DFT code (1 atoms): 5 s on 16 vCPUs (AMD EPYC).", "PBEsol single point, with a search for lower electronic states, in the DFT code (128 atoms): 28 s on one H100.", "PBEsol single point, with a search for lower electronic states, in the DFT code, 6 runs (128 to 144 atoms): 21 to 38 s each on one H200.", "RPBE stresses of the perfect crystal, for its lattice, in the DFT code (1 atoms): 4 s on 16 vCPUs (AMD EPYC).", "RPBE single point, with a search for lower electronic states, in the DFT code, 5 runs (128 to 144 atoms): 21 to 42 s each on one H200.", "RPBE single point, with a search for lower electronic states, in the DFT code, 2 runs (128 to 144 atoms): 17 to 39 s each on one H100.", "r²SCAN single point, with a search for lower electronic states, in the DFT code, 2 runs (144 atoms): 57 to 96 s each on one H100.", "r²SCAN relaxation, 5 runs (144 atoms): 19 to 23 s each on one H200.", "r²SCAN relaxation (144 atoms): 658 s on 16 vCPUs (AMD EPYC).", "r²SCAN single point, with a search for lower electronic states, in the DFT code, in which at least one calculation stopped for want of memory, 3 runs (144 atoms): 1,236 to 1,548 s each on 16 vCPUs (AMD EPYC).", "r²SCAN single point, with a search for lower electronic states, in the DFT code, 3 runs (144 atoms): 817 to 964 s each on 32 vCPUs (AMD EPYC)."]}